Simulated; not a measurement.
{"formula": "RbCmSe4", "space_group": "P4/nbm", "property": "effective masses", "method": {"name": "r²SCAN+rVV10 without spin–orbit coupling or phonons, as the bare bands' conductivity masses, averaged over each edge's carriers at 300 K", "program": "The DFT code and BoltzTraP2 26.3.1", "known_error": "We have no test on magnets or on f bands, whose masses depend strongly on the functional."}, "notes": ["A carrier's mass is the harmonic mean over directions.", "The distance to the next band is the least at one k-point, among the states within 0.1 eV of the edge.", "The moments are held in their order, which a real crystal may have lost at 300 K. Another order, even of nearly the same energy, can halve or double a heavy mass.", "Values are capped at 50 mₑ. A heavier mass is only rough, and the interpolation's noise can make it far too light.", "In reality an actinide's 5f bands are much changed by spin–orbit coupling and by correlation, which are left out, so the figures for any edge that is made of them are only a rough guide.", "Coordinates of k are in the reciprocal axes of the conventional cell.", "The remaining notes are on the crystal's structure and ground state.", "Nearly all the compounds of Cm from which the hull is built are copies of like elements' compounds, so a missing competing phase is likelier than usual.", "r²SCAN+rVV10 can choose the wrong magnetic order, or give one to a crystal that really has none."], "caution": "The crystal's structure or ground state is in some doubt; see the notes after the results.", "values": {"electron_mass_mₑ": 0.53, "electron_masses_by_direction_mₑ": {"in the ab plane": 0.37, "along c": 3.4}, "electron_density_of_states_mass_mₑ": 2.1, "effective_density_of_conduction_states_at_300_K_per_cm3": 7.8e+19, "conduction_bottom_at": "near k = (0.27, 0.27, 0.03)", "distance_to_the_next_conduction_band_of_its_spin_eV": 0.22, "hole_mass_mₑ": 0.59, "hole_masses_by_direction_mₑ": {"in the ab plane": 0.4, "along c": "over 50"}, "hole_density_of_states_mass_mₑ": 1.3, "effective_density_of_valence_states_at_300_K_per_cm3": 3.7e+19, "valence_top_at": "Γ", "distance_to_the_next_valence_band_of_its_spin_eV": 0.56}, "structure": {"origin_choice": 2, "cell": {"a": 6.319, "c": 8.538}, "sites": [["Rb", "2a", 0.25, 0.25, 0], ["Cm", "2b", 0.25, 0.25, 0.5], ["Se", "8m", 0.1157, 0.8843, 0.2955]], "relaxed_in": "r²SCAN+rVV10", "starting_structure": "a guess, made by putting other elements into another crystal's structure, with its cell estimated from like compounds, by learned potentials and a fit to DFT's volumes"}, "ground_state": {"method": "r²SCAN+rVV10", "program": "dft", "energy_above_hull_meV_per_atom": 0, "magnetic_order": "antiferromagnetic"}, "notes_on_the_results": {"notes": ["Holes, whose edge lies at Γ: 0.40 mₑ in the ab plane and 85 along c, with a harmonic mean of 0.59. Their density-of-states mass, with all bands and valleys, is 1.30 mₑ. At the edge's own wavevector, the next band of its spin lies 0.66 eV lower. Among the states within 0.1 eV of the edge, that vertical distance falls to about 0.56 eV.", "The remaining notes are on the crystal's structure and ground state.", "At its size, the gap in r²SCAN+rVV10 is typically 20 to 40% too narrow, by our tests, and can be under half the real one."]}, "run_times": {"this_property": ["r²SCAN+rVV10 single point with band energies, 6 runs (12 atoms, 108 k-points, spin-polarised): from 83 s (bands at 24 k-points) to 4.5 min (bands at 253 k-points) on 16 vCPUs, summing to 17 min.", "r²SCAN+rVV10 single point with band energies (12 atoms, 108 k-points, bands at 1 k-point, spin-polarised): 3.4 min on 4 vCPUs (Intel Xeon).", "BoltzTraP2, band interpolation and Boltzmann transport (12 atoms, 10 bands, 625 irreducible k-points): 9 s on 4 vCPUs (Intel Xeon).", "Together these used 4.9 vCPU-hours."]}}